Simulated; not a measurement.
{"formula": "Fr2RuO2F4", "space_group": "C2/m", "property": "effective masses", "method": {"name": "r²SCAN without spin–orbit coupling or phonons, as the bare bands' conductivity masses, averaged over each edge's carriers at 300 K", "program": "The DFT code and BoltzTraP2 26.3.1"}, "notes": ["A carrier's mass is the harmonic mean over directions.", "The distance to the next band is the least at one k-point, among the states within 0.1 eV of the edge.", "Spin–orbit coupling on its heavy atoms can change the masses markedly.", "Values are capped at 50 mₑ. A heavier mass is only rough, and the interpolation's noise can make it far too light.", "Coordinates of k are in the reciprocal axes of the conventional cell.", "The remaining notes are on the crystal's structure and ground state.", "Nearly all the compounds of Fr from which the hull is built are copies of like elements' compounds, so a missing competing phase is likelier than usual.", "The gap in r²SCAN is typically 20 to 30% too narrow, by our tests."], "caution": "Some of these results are doubtful; see the notes after them.", "values": {"electron_mass_mₑ": 6.3, "electron_masses_by_direction_mₑ": {"along b": 2.4, "at 8° from c": 21, "at 8° from the normal to the bc plane": "over 50"}, "electron_density_of_states_mass_mₑ": 11, "effective_density_of_conduction_states_at_300_K_per_cm3": 9.2e+20, "conduction_bottom_at": "zone-boundary point k = (0.5, 0.5, 0.5)", "distance_to_the_next_conduction_band_eV": 0.03, "hole_mass_mₑ": 32, "hole_masses_by_direction_mₑ": {"along a": 20, "along b": 25, "along c": "over 50"}, "hole_density_of_states_mass_mₑ": 30, "effective_density_of_valence_states_at_300_K_per_cm3": 4.2e+21, "valence_top_at": "near k = (0.03, 0.34, −0.37)", "distance_to_the_next_valence_band_eV": 1.62}, "structure": {"cell": {"a": 10.9, "b": 6.446, "c": 5.065, "beta": 89.89}, "sites": [["Fr", "4i", 0.3373, 0, 0.7036], ["Ru", "2a", 0, 0, 0], ["O", "4i", 0.1223, 0, 0.2127], ["F", "8j", 0.0806, 0.2225, 0.7938]], "relaxed_in": "r²SCAN", "starting_structure": "a guess, made by putting other elements into another crystal's structure, with its cell estimated from like compounds, by learned potentials and a fit to DFT's volumes"}, "ground_state": {"method": "r²SCAN", "program": "dft", "energy_above_hull_meV_per_atom": 0, "magnetic_order": "none"}, "notes_on_the_results": {"notes": ["Electrons, whose edge lies at the zone-boundary point k = (0.5, 0.5, 0.5): 2.43 mₑ along b, 21.0 at 8° from c and 70 at 8° from the normal to the bc plane, with a harmonic mean of 6.33. Their density-of-states mass, with all bands and valleys, is 11.1 mₑ. At the edge's own wavevector, the next band lies 0.22 eV higher. Among the states within 0.1 eV of the edge, that vertical distance falls to about 0.03 eV.", "The valence band comes within 0.02 eV of its top at the zone-boundary point k = (0.5, 0.5, 0.5) too.", "Holes, whose edge lies at a point near k = (0.03, 0.34, −0.37): 20.0 mₑ along a, 25.4 along b and 210 along c, with a harmonic mean of 31.9. Their band comes within 0.02 eV of that edge at the zone-boundary point k = (0.5, 0.5, 0.5), where the gap counts as direct. Their density-of-states mass, with all bands and valleys, is 30.3 mₑ. At the edge's own wavevector, the next band lies 1.71 eV lower. Among the states within 0.1 eV of the edge, that vertical distance falls to about 1.62 eV.", "The gap of these bands, 1.40 eV, is well under HSE06's with spin–orbit coupling, 3.02, but HSE06 can overstate the gaps of such compounds, so either may be the nearer."], "on_the_method": {"known_error": "We have no test on bands as narrow as its electrons' and holes', whose masses depend strongly on the functional, and whose real carriers often hop as small polarons."}}, "run_times": {"this_property": ["r²SCAN single point with band energies, 3 runs (9 atoms, 50 k-points): from 7 s (bands at 1 k-point) to 17 s (bands at 86 k-points) on 4 vCPUs (Intel Xeon), summing to 33 s.", "r²SCAN single point with band energies, 3 runs (9 atoms, 50 k-points): from 9 s to 24 s (both of those: bands at 320 k-points) on 16 vCPUs, summing to 48 s.", "BoltzTraP2, band interpolation and Boltzmann transport (9 atoms, 3 bands, 368 irreducible k-points): 5 s on 4 vCPUs (AMD EPYC).", "Together these used 15 vCPU-minutes."]}}